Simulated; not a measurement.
{"series": "Adsorption of the compounds MMe3 on Mo(110), with half a layer of O in threefold hollows (2×1)", "what_changes": "the central atom M", "about": "These values are gathered from the members' own records, and the series may have further members that aren't given here. A pair of members is compared in the methods that have both. The methods disagree on it if two put it in opposite orders, each by more than any stated margin, and it's otherwise too close to tell if one is within that margin. Signs are counted likewise. A percentage is null where the mean size is within the margin. Agreement between methods doesn't show that they're right.", "quantities": [{"quantity": "adsorption energy, in eV", "methods_and_checks": ["Plane-wave PAW DFT, with one adsorbate in a periodic slab's cell. A learned potential proposed the poses, r²SCAN+rVV10 relaxed the best, and the other functionals took its lowest structure, which they relaxed again on metals and left as it was elsewhere, so another form may be lower in them. Each value is for the lowest structure found in which the adsorbate stays whole, counted from the clean slab and the free adsorbate, and is negative for binding. A member that reacted in every start, or in effect in its lowest structure, is missing. Reactions weren't searched for and no barrier was calculated, so a member with no remark on a lower product may be only metastable too. Members can also differ in their cell, as each one's coverage shows, and unlike surfaces in their slab's thickness and in how fully they're ended."], "members": [{"member": "AlMe3", "note": "0.9 per nm²; Al bonded to the surface's O at 1.85 Å; counted from the monomer, though its vapour can be largely dimers; the search also met a lower product of a reaction, at -2.70 eV in r²SCAN+rVV10; its class is unchecked against measurements", "r²SCAN+rVV10": -1.51, "rev-vdW-DF2": -1.26}, {"member": "GaMe3", "note": "0.9 per nm²; C bonded to the surface's Mo at 2.43 Å; the search also met a lower product of a reaction, at -1.92 eV in r²SCAN+rVV10; its class is unchecked against measurements", "r²SCAN+rVV10": -0.92, "rev-vdW-DF2": -0.67, "vdW-DF2": -0.66}, {"member": "InMe3", "note": "0.9 per nm²; In bonded to the surface's O at 2.40 Å; the search also met a lower product of a reaction, at -2.27 eV in r²SCAN+rVV10; its class is unchecked against measurements", "r²SCAN+rVV10": -1.02, "rev-vdW-DF2": -0.79, "vdW-DF2": -0.73}], "agreement": {"margin": 0.05, "all methods": {"on_each_member's_sign": {"agree": 3, "disagree": 0}, "on_each_pair's_order": {"agree": 3, "disagree": 0}}, "rev-vdW-DF2 against r²SCAN+rVV10": {"on_each_member's_sign": {"agree": 3, "disagree": 0}, "on_each_pair's_order": {"agree": 3, "disagree": 0}, "mean_difference": 0.243, "mean_absolute_difference_as_percent_of_the_mean_size": 21.2, "mean_absolute_difference_in_changes_between_members_as_percent_of_their_mean_size": 3.4}, "vdW-DF2 against r²SCAN+rVV10": {"on_each_member's_sign": {"agree": 2, "disagree": 0}, "on_each_pair's_order": {"agree": 1, "disagree": 0}, "mean_difference": 0.275, "mean_absolute_difference_as_percent_of_the_mean_size": 28.4, "mean_absolute_difference_in_changes_between_members_as_percent_of_their_mean_size": 30.0}}}]}